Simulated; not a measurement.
{"step": "Al(CH3)(Cp)* → Al(Cp)* + CH3*", "abbreviations": {"Cp": "cyclopentadienyl, C5H5"}, "face": "θ-CuAl₂(101)", "method": "r²SCAN+rVV10 single points in two plane-wave PAW programs, our DFT code and VASP 6.6.1 (at 600 eV, mostly on its GW or hard potentials, with real-space projectors and from a rough start in RPBE), on a saddle and the minima on its two sides, as rev-vdW-DF2 made them from a learned potential's path. They share the slab of 72 atoms, the k-mesh and the smearing. Both values are without spin, so that they can be compared. rev-vdW-DF2 found no moment at the saddle, though r²SCAN may have a lower, magnetic state. The minima needn't be the lowest states of the reactants and products, and a star marks what is adsorbed. This tests the programs, and says nothing of the functional's own error.", "bonded": {"before": "Al to 2 Al and 1 Cu; C to 1 Al", "top": "Al to 2 Al and 1 Cu; C to 1 Al", "after": "Al to 2 Al and 1 Cu; C to 1 Al"}, "top_above_the_minimum_before_it_eV": {"our DFT code": 0.244, "VASP": 0.236, "difference": "0.008 eV, 3.3% of their mean size"}, "top_above_the_minimum_after_it_eV": {"our DFT code": 0.83, "VASP": 0.84, "difference": "0.010 eV, 1.2% of their mean size"}, "run_times": ["r²SCAN+rVV10 single point on a slab in our DFT code, with a search for lower electronic states, 3 runs (87 atoms): 124 to 323 s each on 16 vCPUs (AMD EPYC, Intel Xeon)."]}